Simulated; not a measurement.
{"material": "Pnna GeAsSe(001) on P-31m SrSb₂O₆(10-12)", "family": "junctions of semiconductors and insulators", "design": {"substrate": "SrSb2O6", "film": "GeAsSe", "fit": 1}, "method": "One abrupt interface between two stoichiometric slabs in vacuum, at 0 K, with the film strained to the substrate. Indices are on the axes of each space group's standard setting. Each crystal was relaxed beforehand in r²SCAN+rVV10 in VASP. The learned potential PET-MAD ranked its faces and endings, and with D3 chose the arrangement, and but for magnetic metals and some other magnets set the film's thinning and inner displacements and each slab's far face, which DFT holds as they are. r²SCAN+rVV10 in our DFT code (PAW, 480 eV, dipole correction) relaxed up to 6 Å on each side of the interface, and the same atoms of each slab alone, for up to three pairs of endings. The values are those of the pair with the highest work of separation less the cost of its two cuts, which is the potential's less what the bare slabs gain in DFT. Band edges are those of the unstrained bulk crystals in HSE06, plus any spin–orbit shift from r²SCAN in VASP, lined up by the atoms' potentials in each slab's middle, and followed to the interface along any field there.", "check_against_measurements": {"summary": "The valence offsets were compared with published measurements on 103 pairs, whatever face was measured, and the conduction offsets on 40, many of them derived from measured gaps. They were 0.91 and 0.93 eV off (root mean square). Half of the valence offsets were within 0.38 eV, but 19 missed by over 1 eV, and the worst by 3.9 eV. Sorted afterwards, those with a face that is said to be made neutral by a partly filled plane, or with a warning of a field, did no better than predicting no change, and those with a gap of over 6 eV were about 1.2 eV off. The work and the dipole are unchecked. About a fifth of the library was added after this comparison: most of its magnets, ordered alloys and semimetals, every crystal of over 24 atoms, and those with Pr, Nd or a noble gas.", "properties": {"valence offset": {"bar": "missed, with a mean error in a change of 0.92 eV, against a bar of 0.35 and 1.76 for predicting no change", "least_change_taken_as_resolved": "0.95 eV"}, "conduction offset": {"bar": "missed, with a mean error in a change of 0.70 eV, against a bar of 0.35 and 1.42 for predicting no change", "least_change_taken_as_resolved": "0.95 eV"}}}, "warnings": ["Nothing tests whether the two crystals would react, or whether this interface could be grown. Other faces, endings or oxygen contents can give very different values."], "substrate": {"formula": "SrSb2O6", "space_group": "P-31m", "lattice_lengths_A": [5.286, 5.286, 5.347], "face": "(10-12)", "cells_in_the_ending": 1, "outer_planes_before_relaxing": "SbO, O at 0.5 Å, SrO₂ at 1.0 Å, SbO at 1.6 Å", "hse06_gap_eV": 4.86, "r2scan_rvv10_gap_without_spin_orbit_coupling_eV": 3.7, "spin_orbit_coupling_included": true, "bare_ionisation_energy_eV": 8.81, "bare_electron_affinity_eV": 3.95}, "film": {"formula": "GeAsSe", "space_group": "Pnna", "lattice_lengths_A": [5.091, 10.189, 11.843], "face": "(001)", "cells_in_the_ending": 1, "outer_planes_before_relaxing": "As₂Se₂, Ge₃ at 1.6 Å, Ge at 1.8 Å", "note": "The lattice lengths are the unstrained crystal's, and the bare levels the strained film's.", "hse06_gap_eV": 2.28, "r2scan_rvv10_gap_without_spin_orbit_coupling_eV": 1.83, "spin_orbit_coupling_included": true, "bare_ionisation_energy_eV": 6.13, "bare_electron_affinity_eV": 3.85}, "fit": "1 cell of GeAsSe(001) on 1 of SrSb₂O₆(10-12), with [100] along [1-210], in 56.0 Å² and 120 atoms; the film is strained by +4.1% and +3.8% in the plane and −4.0% along its normal", "values": {"valence_offset_eV": 1.72, "conduction_offset_eV": -0.86, "work_of_separation_J_per_m2": 0.39, "shortest_distance_across_A": 2.8, "interface_dipole_eV": -0.95, "alignment": "straddling (type I), with the lower conduction edge in GeAsSe and the higher valence edge in GeAsSe"}, "standard_errors": {}, "definitions": {"valence_offset_eV": "The film's valence edge less the substrate's.", "conduction_offset_eV": "The film's conduction edge less the substrate's.", "work_of_separation_J_per_m2": "The energy to part the interface into two relaxed slabs, with the film still strained.", "shortest_distance_across_A": "The shortest distance between an atom of the substrate and one of the film.", "interface_dipole_eV": "How far joining raises the film's levels against the substrate's, from where a common vacuum level puts them."}, "search": ["the learned potential PET-MAD, with D3's dispersion, relaxed 32 placings, and has a work of separation of 0.41 J/m² for this one", "SrSb₂O₆ ends, before relaxing and in one cell of its face, in SbO, O at 0.5 Å, SrO₂ at 1.0 Å, SbO at 1.6 Å", "GeAsSe ends, before relaxing and in one cell of its face, in As₂Se₂, Ge₃ at 1.6 Å, Ge at 1.8 Å"], "other_endings": [], "bonding": "shortest distance across 2.80 Å (As–Sb, the film's atom first); contacts within 1.17 times their covalent radii and 0.7 Å of both atoms' shortest: As–Sb 1.8 per nm² at 2.80 Å, Se–Sr 1.8 per nm² at 3.56 Å", "structure": {"cell_A": [[5.286, 0.0, 0.0], [0.0, 10.603, 0.0], [0.0, 0.0, 53.76]], "symbols": "O Sb O O Sr O O Sb O O Sb O O Sr O O Sb O O Sb O O Sr O O Sb O O Sb O O Sr O O Sb O O Sb O O Sr O O Sb O O Sb O O Sr O O Sb O O Sb O O Sr O O Sb O O Sb O O Sr O O Sb O Se Se As As Ge Ge Ge Ge As As Se Se Se Se As As Ge Ge Ge Ge As As Se Se Se Se As As Ge Ge Ge Ge As As Se Se Se Se As As Ge Ge Ge Ge As As Se Se", "substrate_atoms": 72, "positions_from_the_learned_potential_A": [[3.18, 9.72, 6.78], [2.91, 7.9, 7.44], [2.02, 6.42, 6.77], [1.01, 0.94, 7.58], [2.6, 4.29, 7.9], [4.48, 7.19, 8.11], [3.61, 1.9, 8.14], [2.61, 0.16, 8.41], [1.99, 8.86, 8.89], [0.6, 3.42, 9.04], [5.28, 1.49, 9.18], [4.27, 10.4, 9.48], [3.61, 4.82, 10.01], [5.27, 8.17, 10.14], [1.64, 0.8, 10.08], [1.0, 5.81, 10.54], [5.28, 4.1, 10.83], [4.62, 2.24, 10.95], [3.29, 7.29, 11.45], [2.63, 5.42, 11.64], [1.64, 3.71, 11.89], [1.0, 8.79, 12.31], [2.64, 1.44, 12.39], [4.29, 4.69, 12.48], [3.64, 9.76, 12.88], [2.64, 8.06, 13.16], [1.99, 6.18, 13.35], [0.65, 0.65, 13.75], [0.0, 9.38, 13.93], [4.29, 7.67, 14.22], [3.64, 2.14, 14.62], [-0.0, 5.39, 14.7], [1.65, 8.65, 14.79], [1.0, 3.11, 15.18], [5.29, 1.41, 15.47], [4.64, 10.14, 15.66], [3.29, 4.6, 16.05], [2.64, 2.73, 16.24], [1.65, 1.02, 16.53], [1.0, 6.09, 16.92], [2.64, 9.35, 17.01], [4.29, 2.0, 17.1], [3.64, 7.07, 17.49], [2.64, 5.36, 17.78], [1.99, 3.49, 17.97], [0.65, 8.56, 18.36], [0.0, 6.68, 18.55], [4.29, 4.98, 18.84], [3.64, 10.05, 19.23], [-0.0, 2.7, 19.32], [1.64, 5.95, 19.4], [1.0, 0.43, 19.81], [0.0, 9.32, 20.09], [4.63, 7.45, 20.27], [3.29, 1.91, 20.7], [2.65, 0.04, 20.86], [1.65, 8.94, 21.16], [1.0, 3.4, 21.56], [2.62, 6.63, 21.64], [4.31, 9.92, 21.72], [3.64, 4.37, 22.15], [2.64, 2.68, 22.44], [2.03, 0.76, 22.62], [0.57, 5.92, 22.87], [0.02, 4.0, 23.21], [4.31, 2.26, 23.45], [3.25, 7.26, 23.87], [0.07, 10.6, 23.84], [1.63, 3.21, 24.05], [0.59, 8.43, 24.66], [4.96, 6.81, 24.39], [4.75, 4.87, 24.92], [1.94, 1.99, 46.99], [0.08, 9.33, 46.99], [2.79, 6.53, 46.69], [4.51, 4.78, 46.69], [1.01, 0.36, 45.53], [3.94, 8.3, 45.35], [3.36, 3.01, 45.34], [1.01, 5.66, 45.13], [2.79, 10.07, 43.99], [4.51, 1.25, 43.99], [1.9, 3.98, 43.7], [0.12, 7.34, 43.71], [2.73, 7.29, 41.25], [4.58, 4.06, 41.24], [1.87, 1.27, 41.03], [0.16, 10.07, 41.04], [3.66, 5.68, 39.77], [0.75, 3.03, 39.64], [1.28, 8.32, 39.64], [3.67, 0.37, 39.5], [1.88, 4.77, 38.23], [0.16, 6.57, 38.23], [2.74, 9.36, 38.03], [4.6, 1.99, 38.03], [1.96, 1.98, 35.55], [0.11, 9.36, 35.55], [2.82, 6.57, 35.35], [4.53, 4.77, 35.34], [1.03, 0.37, 34.08], [3.93, 8.33, 33.95], [3.41, 3.01, 33.94], [1.03, 5.67, 33.81], [2.81, 10.07, 32.54], [4.53, 1.27, 32.54], [1.95, 4.05, 32.34], [0.1, 7.29, 32.34], [2.81, 7.37, 29.88], [4.58, 3.96, 29.89], [1.89, 1.28, 29.61], [0.18, 10.1, 29.64], [3.59, 5.6, 28.48], [0.74, 3.01, 28.2], [1.34, 8.38, 28.26], [3.66, 0.35, 28.09], [1.9, 4.76, 26.82], [0.19, 6.52, 27.12], [2.72, 9.38, 26.57], [4.51, 2.01, 26.62]], "relaxed_positions_A": [[3.18, 9.72, 6.78], [2.91, 7.9, 7.44], [2.02, 6.42, 6.77], [1.01, 0.94, 7.58], [2.6, 4.29, 7.9], [4.48, 7.19, 8.11], [3.61, 1.9, 8.14], [2.61, 0.16, 8.41], [1.99, 8.86, 8.89], [0.6, 3.42, 9.04], [5.28, 1.49, 9.18], [4.27, 10.4, 9.48], [3.61, 4.82, 10.01], [5.27, 8.17, 10.14], [1.64, 0.8, 10.08], [1.0, 5.81, 10.54], [5.28, 4.1, 10.83], [4.62, 2.24, 10.95], [3.29, 7.29, 11.45], [2.63, 5.42, 11.64], [1.64, 3.71, 11.89], [1.0, 8.79, 12.31], [2.64, 1.44, 12.39], [4.29, 4.69, 12.48], [3.64, 9.76, 12.88], [2.64, 8.06, 13.16], [1.99, 6.18, 13.35], [0.65, 0.65, 13.75], [0.0, 9.38, 13.93], [4.29, 7.67, 14.22], [3.64, 2.14, 14.62], [0.0, 5.39, 14.7], [1.65, 8.65, 14.79], [1.0, 3.11, 15.18], [5.29, 1.41, 15.47], [4.64, 10.14, 15.66], [3.29, 4.6, 16.05], [2.64, 2.73, 16.24], [1.65, 1.02, 16.53], [1.0, 6.09, 16.92], [2.64, 9.35, 17.01], [4.29, 2.0, 17.1], [3.64, 7.07, 17.49], [2.64, 5.36, 17.78], [1.99, 3.49, 17.97], [0.65, 8.56, 18.36], [0.0, 6.68, 18.55], [4.29, 4.98, 18.84], [3.64, 10.05, 19.23], [0.0, 2.7, 19.32], [1.64, 5.95, 19.4], [0.99, 0.42, 19.81], [0.0, 9.31, 20.08], [4.63, 7.45, 20.27], [3.28, 1.9, 20.7], [2.65, 0.03, 20.86], [1.64, 8.94, 21.16], [1.0, 3.39, 21.56], [2.62, 6.63, 21.63], [4.3, 9.9, 21.71], [3.64, 4.35, 22.15], [2.64, 2.67, 22.44], [2.04, 0.75, 22.62], [0.56, 5.91, 22.86], [0.01, 3.99, 23.2], [4.3, 2.26, 23.46], [3.25, 7.24, 23.88], [0.07, 10.58, 23.82], [1.62, 3.2, 24.04], [0.58, 8.41, 24.64], [4.96, 6.79, 24.39], [4.74, 4.86, 24.9], [1.95, 1.99, 46.99], [0.1, 9.32, 46.99], [2.81, 6.53, 46.69], [4.53, 4.78, 46.69], [1.03, 0.35, 45.53], [3.96, 8.3, 45.35], [3.38, 3.01, 45.34], [1.02, 5.65, 45.14], [2.81, 10.06, 43.99], [4.53, 1.24, 43.99], [1.91, 3.98, 43.7], [0.13, 7.33, 43.71], [2.75, 7.28, 41.25], [4.6, 4.06, 41.24], [1.89, 1.26, 41.03], [0.18, 10.06, 41.04], [3.68, 5.67, 39.77], [0.77, 3.03, 39.64], [1.3, 8.32, 39.64], [3.68, 0.37, 39.5], [1.9, 4.76, 38.23], [0.18, 6.56, 38.23], [2.76, 9.35, 38.03], [4.61, 1.98, 38.03], [1.98, 1.98, 35.55], [0.13, 9.35, 35.55], [2.84, 6.57, 35.35], [4.55, 4.76, 35.34], [1.05, 0.37, 34.08], [3.95, 8.32, 33.95], [3.43, 3.01, 33.94], [1.05, 5.67, 33.81], [2.83, 10.07, 32.54], [4.55, 1.27, 32.54], [1.97, 4.05, 32.34], [0.12, 7.29, 32.35], [2.82, 7.38, 29.86], [4.6, 3.95, 29.89], [1.89, 1.27, 29.61], [0.18, 10.1, 29.63], [3.6, 5.59, 28.49], [0.76, 3.0, 28.2], [1.34, 8.38, 28.25], [3.67, 0.35, 28.07], [1.92, 4.76, 26.82], [0.2, 6.5, 27.12], [2.73, 9.37, 26.56], [4.52, 2.03, 26.61]], "largest_force_eV_per_A": 0.026}, "run_times": ["structure search with the learned potential PET-MAD and D3 (120 atoms): 357 s on 16 vCPUs (AMD EPYC).", "r²SCAN+rVV10 potentials and edges of a bulk crystal in our DFT code, 2 runs (9 to 24 atoms): 5 to 32 s each on 16 vCPUs (AMD EPYC, Intel Xeon).", "HSE06 band edges of a bulk crystal in our DFT code (9 atoms): 9 s on 16 vCPUs (AMD EPYC).", "HSE06 band edges of a bulk crystal in our DFT code (24 atoms): 33 s on 60 vCPUs (Intel Xeon).", "r²SCAN+rVV10 relaxation of a slab in our DFT code, 3 runs (48 to 120 atoms): 57 to 477 s each on 16 vCPUs (Intel Xeon).", "r²SCAN+rVV10 single point of a slab in our DFT code, 3 runs (48 to 120 atoms): 23 to 105 s each on 16 vCPUs (AMD EPYC, Intel Xeon)."]}